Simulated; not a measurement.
{"material": "Pmn2₁ Cu₂MgSiSe₄(010) on I-42d CuGaSe₂(101)", "family": "junctions of semiconductors and insulators", "design": {"substrate": "CuGaSe2", "film": "Cu2MgSiSe4", "fit": 1}, "method": "One abrupt interface between two stoichiometric slabs in vacuum, at 0 K, with the film strained to the substrate. Indices are on the axes of each space group's standard setting. Each crystal was relaxed beforehand in r²SCAN+rVV10 in VASP. The learned potential PET-MAD ranked its faces and endings, and with D3 chose the arrangement, and but for magnetic metals and some other magnets set the film's thinning and inner displacements and each slab's far face, which DFT holds as they are. r²SCAN+rVV10 in our DFT code (PAW, 480 eV, dipole correction) relaxed up to 6 Å on each side of the interface, and the same atoms of each slab alone, for up to three pairs of endings. The values are those of the pair with the highest work of separation less the cost of its two cuts, which is the potential's less what the bare slabs gain in DFT. Band edges are those of the unstrained bulk crystals in HSE06, plus any spin–orbit shift from r²SCAN in VASP, lined up by the atoms' potentials in each slab's middle, and followed to the interface along any field there.", "check_against_measurements": {"summary": "The valence offsets were compared with published measurements on 103 pairs, whatever face was measured, and the conduction offsets on 40, many of them derived from measured gaps. They were 0.91 and 0.93 eV off (root mean square). Half of the valence offsets were within 0.38 eV, but 19 missed by over 1 eV, and the worst by 3.9 eV. Sorted afterwards, those with a face that is said to be made neutral by a partly filled plane, or with a warning of a field, did no better than predicting no change, and those with a gap of over 6 eV were about 1.2 eV off. The work and the dipole are unchecked. About a fifth of the library was added after this comparison: most of its magnets, ordered alloys and semimetals, every crystal of over 24 atoms, and those with Pr, Nd or a noble gas.", "properties": {"valence offset": {"bar": "missed, with a mean error in a change of 0.92 eV, against a bar of 0.35 and 1.76 for predicting no change", "least_change_taken_as_resolved": "0.95 eV"}, "conduction offset": {"bar": "missed, with a mean error in a change of 0.70 eV, against a bar of 0.35 and 1.42 for predicting no change", "least_change_taken_as_resolved": "0.95 eV"}}}, "known_limit": "Our DFT code often warns that a k-mesh, which is shifted off Γ, lacks the crystal's symmetry. For 107 bulk crystals with that warning, the HSE06 gaps were within 0.1 eV of VASP's. Its effect on the slabs is untested.", "warnings": ["Nothing tests how far the two crystals would react in time, or whether this interface could be grown. Other faces, endings or oxygen contents can give very different values."], "substrate": {"formula": "CuGaSe2", "space_group": "I-42d", "lattice_lengths_A": [5.594, 5.594, 11.04], "face": "(101)", "cells_in_the_ending": 1, "outer_planes_before_relaxing": "Cu, Se at 0.6 Å, Cu at 1.2 Å, Se at 1.9 Å", "on_the_relaxed_bare_face": "each element's outermost atom lies at a depth of 0.0 Å for Se, 0.6 Å for Cu and 2.1 Å for Ga", "hse06_gap_eV": 1.36, "r2scan_rvv10_gap_without_spin_orbit_coupling_eV": 0.59, "spin_orbit_coupling_included": true, "bare_ionisation_energy_eV": 5.54, "bare_electron_affinity_eV": 4.18}, "film": {"formula": "Cu2MgSiSe4", "space_group": "Pmn2_1", "lattice_lengths_A": [7.916, 6.763, 6.495], "face": "(010)", "cells_in_the_ending": 1, "outer_planes_before_relaxing": "Cu₂Se₂, MgSiSe at 1.1 Å, Se at 1.3 Å", "on_the_relaxed_bare_face": "each element's outermost atom lies at a depth of 0.0 Å for Se, 0.7 Å for Cu, 1.1 Å for Si and 1.4 Å for Mg", "note": "The lattice lengths are the unstrained crystal's, and the bare levels the strained film's.", "hse06_gap_eV": 2.12, "r2scan_rvv10_gap_without_spin_orbit_coupling_eV": 1.35, "spin_orbit_coupling_included": true, "bare_ionisation_energy_eV": 5.64, "bare_electron_affinity_eV": 3.52}, "fit": "2 cells of Cu₂MgSiSe₄(010) on 3 of CuGaSe₂(101), with [001] along [11-1], in 103.9 Å² and 248 atoms; the film is strained by +4.6% and −3.4% in the plane and +0.0% along its normal", "values": {"valence_offset_eV": -0.31, "conduction_offset_eV": 0.44, "work_of_separation_J_per_m2": 0.28, "shortest_distance_across_A": 2.41, "interface_dipole_eV": -0.21, "alignment": "straddling (type I), with the lower conduction edge in CuGaSe₂ and the higher valence edge in CuGaSe₂"}, "standard_errors": {}, "definitions": {"valence_offset_eV": "The film's valence edge less the substrate's.", "conduction_offset_eV": "The film's conduction edge less the substrate's.", "work_of_separation_J_per_m2": "The energy to part the interface into two relaxed slabs, with the film still strained.", "shortest_distance_across_A": "The shortest distance between an atom of the substrate and one of the film.", "interface_dipole_eV": "How far joining raises the film's levels against the substrate's, from where a common vacuum level puts them."}, "search": ["the learned potential PET-MAD, with D3's dispersion, relaxed 32 placings of 2 pairs of endings, and has a work of separation of 0.30 J/m² for this one", "CuGaSe₂ ends, before relaxing and in one cell of its face, in Cu, Se at 0.6 Å, Cu at 1.2 Å, Se at 1.9 Å", "Cu₂MgSiSe₄ ends, before relaxing and in one cell of its face, in Cu₂Se₂, MgSiSe at 1.1 Å, Se at 1.3 Å"], "other_endings": ["in the same DFT with CuGaSe₂ ending in Se, Ga at 0.6 Å, Se at 1.3 Å, Ga at 1.9 Å, which ranks 0.06 J/m² behind: valence offset +0.01 eV, conduction offset +0.76 eV, dipole +0.00 eV and work of separation 0.22 J/m², with a bare ionisation energy of 5.65 eV for CuGaSe₂ and Cu–Se nearest across (its joined cell's furthest atom, of Ga, moved 0.81 Å)"], "bonding": "shortest distance across 2.41 Å (Se–Cu, the film's atom first); contacts within 1.17 times their covalent radii and 0.7 Å of both atoms' shortest: Se–Cu 2.9 per nm² at 2.41–2.60 Å, Cu–Se 1.9 per nm² at 2.46–2.63 Å, Cu–Cu 1.9 per nm² at 2.55–2.85 Å", "structure": {"cell_A": [[-2.797, 6.188, 0.0], [-13.986, -6.188, 0.0], [0.0, 0.0, 64.0]], "symbols": "Se Ga Se Ga Se Cu Se Cu Se Ga Se Ga Se Cu Se Cu Se Ga Se Ga Se Cu Se Cu Se Ga Se Ga Se Cu Se Cu Se Ga Se Ga Se Cu Se Cu Se Ga Se Ga Se Cu Se Cu Se Ga Se Ga Se Cu Se Cu Se Ga Se Ga Se Cu Se Cu Se Ga Se Ga Se Cu Se Cu Se Ga Se Ga Se Cu Se Cu Se Ga Se Ga Se Cu Se Cu Se Ga Se Ga Se Cu Se Cu Se Ga Se Ga Se Cu Se Cu Se Ga Se Ga Se Cu Se Cu Se Ga Se Ga Se Cu Se Cu Se Se Cu Cu Se Si Mg Se Se Mg Si Se Cu Cu Se Se Se Se Cu Cu Se Si Mg Se Se Mg Si Se Cu Cu Se Se Se Se Cu Cu Se Si Mg Se Se Mg Si Se Cu Cu Se Se Se Se Cu Cu Se Si Mg Se Se Mg Si Se Cu Cu Se Se Se Se Cu Cu Se Si Mg Se Se Mg Si Se Cu Cu Se Se Se Se Cu Cu Se Si Mg Se Se Mg Si Se Cu Cu Se Se Se Se Cu Cu Se Si Mg Se Se Mg Si Se Cu Cu Se Se Se Se Cu Cu Se Si Mg Se Se Mg Si Se Cu Cu Se Se", "substrate_atoms": 120, "positions_from_the_learned_potential_A": [[-4.18, -0.88, 6.6], [-8.78, 0.84, 7.79], [-9.87, 2.91, 7.61], [-5.61, -1.53, 8.38], [-6.91, 0.42, 9.16], [-5.48, 2.34, 9.6], [-6.99, 4.11, 10.3], [-2.83, -0.21, 10.92], [-9.8, 1.67, 11.53], [-8.39, 3.53, 12.17], [-4.22, 5.39, 12.8], [-5.59, 1.06, 13.42], [-6.99, 2.94, 14.07], [-5.59, 4.79, 14.67], [-9.77, 0.47, 15.29], [-8.39, 2.33, 15.92], [-4.2, 4.18, 16.52], [-5.59, -0.13, 17.16], [-7.01, 1.73, 17.79], [-5.59, 3.59, 18.41], [-4.2, -0.72, 19.06], [-8.39, 1.13, 19.66], [-9.77, 2.99, 20.28], [-5.59, -1.33, 20.91], [-6.99, 0.52, 21.51], [-5.59, 2.4, 22.16], [-7.01, 4.26, 22.78], [-2.8, -0.07, 23.4], [-9.79, 1.81, 24.05], [-8.39, 3.66, 24.65], [-4.17, 5.52, 25.27], [-5.59, 1.17, 25.88], [-6.98, 3.04, 26.42], [-5.57, 4.85, 27.14], [-9.86, 0.67, 27.9], [-8.37, 2.6, 28.34], [-4.04, 4.28, 28.93], [-11.15, 0.19, 29.9], [-7.28, 2.11, 30.34], [-5.23, 3.11, 30.55], [-15.37, -0.88, 6.6], [-3.19, 0.84, 7.79], [-4.28, 2.91, 7.61], [-2.81, 4.66, 8.38], [-1.31, 0.42, 9.16], [-13.87, -3.85, 9.6], [-15.38, -2.08, 10.3], [-14.02, -0.21, 10.92], [-4.2, 1.67, 11.53], [-2.8, 3.53, 12.17], [-12.61, -0.8, 12.8], [-13.99, -5.12, 13.42], [-1.4, 2.94, 14.07], [-13.99, -1.4, 14.67], [-4.17, 0.47, 15.29], [-2.8, 2.33, 15.92], [-12.59, -2.01, 16.52], [-2.8, 6.06, 17.16], [-1.42, 1.73, 17.79], [-13.99, -2.6, 18.41], [-15.38, -0.72, 19.06], [-2.8, 1.13, 19.66], [-4.17, 2.99, 20.28], [-2.8, 4.86, 20.91], [-1.4, 0.52, 21.51], [-13.99, -3.79, 22.16], [-15.41, -1.93, 22.78], [-13.99, -0.07, 23.4], [-4.2, 1.81, 24.05], [-2.8, 3.66, 24.65], [-12.57, -0.67, 25.27], [-13.96, -5.03, 25.9], [-15.34, -3.16, 26.47], [-13.92, -1.33, 27.16], [-4.22, 0.53, 27.71], [-2.73, 2.34, 28.34], [-12.54, -1.86, 29.1], [-5.96, 0.53, 29.29], [-1.71, 1.42, 30.29], [-14.07, -3.13, 30.32], [-9.77, -0.88, 6.6], [-14.38, 0.84, 7.79], [-12.67, -3.27, 7.61], [-11.2, -1.53, 8.38], [-12.5, 0.42, 9.16], [-11.08, 2.34, 9.6], [-9.79, -2.08, 10.3], [-8.42, -0.21, 10.92], [-12.59, -4.52, 11.53], [-11.19, -2.66, 12.17], [-7.01, -0.8, 12.8], [-11.19, 1.06, 13.42], [-9.79, -3.25, 14.07], [-8.39, -1.4, 14.67], [-15.36, 0.47, 15.29], [-11.19, -3.86, 15.92], [-6.99, -2.01, 16.52], [-11.19, -0.13, 17.16], [-12.61, 1.73, 17.79], [-8.39, -2.6, 18.41], [-9.79, -0.72, 19.06], [-13.99, 1.13, 19.66], [-12.57, -3.19, 20.28], [-11.19, -1.33, 20.91], [-12.59, 0.52, 21.51], [-11.19, 2.4, 22.16], [-9.81, -1.93, 22.78], [-8.39, -0.07, 23.4], [-12.59, -4.38, 24.05], [-11.19, -2.53, 24.65], [-6.97, -0.67, 25.27], [-11.17, 1.19, 25.94], [-9.76, -3.09, 26.51], [-8.44, -1.16, 27.17], [-15.24, 0.62, 27.66], [-11.09, -3.69, 28.43], [-6.98, -1.69, 29.03], [-0.16, 0.22, 29.12], [-10.14, -4.48, 30.47], [-8.43, -2.98, 30.24], [-12.9, -5.1, 57.39], [-2.61, -0.53, 57.4], [-14.85, -0.94, 56.62], [-4.43, 3.7, 56.62], [-12.55, -1.5, 56.48], [-11.58, -3.64, 56.26], [-1.08, 0.98, 56.01], [-2.18, 3.41, 55.98], [-11.28, -4.28, 54.06], [-13.0, -0.51, 54.1], [-2.49, 4.09, 53.82], [-0.63, 0.01, 53.68], [-13.34, -4.32, 52.83], [-2.87, 0.33, 52.84], [-14.47, -2.16, 52.72], [-3.79, 2.57, 52.72], [-12.87, -5.17, 50.6], [-2.59, -0.61, 50.6], [-14.76, -1.23, 50.48], [-4.25, 3.42, 50.48], [-12.52, -1.54, 49.59], [-11.58, -3.65, 49.47], [-1.11, 1.03, 49.28], [-2.18, 3.42, 49.25], [-11.26, -4.31, 47.3], [-12.99, -0.52, 47.29], [-2.49, 4.09, 47.08], [-0.63, 0.02, 46.97], [-13.34, -4.32, 46.07], [-2.87, 0.33, 46.08], [-14.47, -2.16, 45.96], [-3.79, 2.57, 45.96], [-12.87, -5.17, 43.84], [-2.59, -0.61, 43.84], [-14.76, -1.23, 43.72], [-4.25, 3.42, 43.72], [-12.52, -1.54, 42.83], [-11.58, -3.65, 42.71], [-1.11, 1.03, 42.52], [-2.18, 3.42, 42.49], [-11.26, -4.31, 40.54], [-12.99, -0.52, 40.53], [-2.49, 4.09, 40.32], [-0.63, 0.02, 40.21], [-13.34, -4.32, 39.31], [-2.87, 0.33, 39.32], [-14.47, -2.16, 39.2], [-3.79, 2.57, 39.2], [-12.87, -5.14, 37.08], [-2.52, -0.57, 37.1], [-14.78, -1.2, 36.98], [-4.23, 3.47, 36.98], [-12.58, -1.53, 36.02], [-11.55, -3.61, 35.98], [-1.1, 1.11, 35.75], [-2.2, 3.49, 35.71], [-11.24, -4.28, 33.81], [-12.85, -0.47, 33.69], [-2.55, 4.2, 33.56], [-0.6, 0.17, 33.4], [-13.44, -3.93, 32.98], [-2.79, 0.67, 32.62], [-14.53, -1.94, 32.41], [-4.01, 2.71, 32.58], [-5.91, -2.01, 57.39], [-9.61, -3.63, 57.4], [-7.86, 2.16, 56.62], [-11.43, 0.6, 56.62], [-5.55, 1.6, 56.48], [-4.59, -0.55, 56.26], [-8.07, -2.12, 56.01], [-9.17, 0.31, 55.98], [-4.28, -1.19, 54.06], [-6.01, 2.59, 54.1], [-9.48, 1.0, 53.82], [-7.62, -3.09, 53.68], [-6.34, -1.23, 52.83], [-9.87, -2.77, 52.84], [-7.48, 0.94, 52.72], [-10.78, -0.52, 52.72], [-5.88, -2.08, 50.6], [-9.58, -3.7, 50.6], [-7.77, 1.86, 50.48], [-11.24, 0.33, 50.48], [-5.53, 1.56, 49.59], [-4.58, -0.56, 49.47], [-8.1, -2.07, 49.28], [-9.17, 0.33, 49.25], [-4.27, -1.22, 47.3], [-6.0, 2.57, 47.29], [-9.48, 0.99, 47.08], [-7.62, -3.08, 46.97], [-6.34, -1.23, 46.07], [-9.87, -2.77, 46.08], [-7.48, 0.94, 45.96], [-10.78, -0.52, 45.96], [-5.88, -2.08, 43.84], [-9.58, -3.7, 43.84], [-7.77, 1.86, 43.72], [-11.24, 0.33, 43.72], [-5.53, 1.56, 42.83], [-4.58, -0.56, 42.71], [-8.1, -2.07, 42.52], [-9.17, 0.33, 42.49], [-4.27, -1.22, 40.54], [-6.0, 2.57, 40.53], [-9.48, 0.99, 40.32], [-7.62, -3.08, 40.21], [-6.34, -1.23, 39.31], [-9.87, -2.77, 39.32], [-7.48, 0.94, 39.2], [-10.78, -0.52, 39.2], [-5.84, -2.12, 37.03], [-9.54, -3.65, 37.07], [-7.83, 1.77, 36.9], [-11.38, 0.33, 37.0], [-5.49, 1.51, 36.3], [-4.52, -0.55, 35.98], [-8.04, -2.1, 35.62], [-9.31, 0.2, 35.82], [-4.03, -1.16, 33.8], [-6.11, 2.54, 34.07], [-9.38, 0.74, 33.59], [-10.4, 2.81, 33.29], [-6.27, -1.53, 33.42], [-9.87, -2.91, 32.33], [-7.24, 0.53, 32.95], [-10.65, -0.65, 32.24]], "relaxed_positions_A": [[-4.18, -0.88, 6.6], [-8.78, 0.84, 7.79], [-9.87, 2.91, 7.61], [-5.61, -1.53, 8.38], [-6.91, 0.42, 9.16], [-5.48, 2.34, 9.6], [-6.99, 4.11, 10.3], [-2.83, -0.21, 10.92], [-9.8, 1.67, 11.53], [-8.39, 3.53, 12.17], [-4.22, 5.39, 12.8], [-5.59, 1.06, 13.42], [-6.99, 2.94, 14.07], [-5.59, 4.79, 14.67], [-9.77, 0.47, 15.29], [-8.39, 2.33, 15.92], [-4.2, 4.18, 16.52], [-5.59, -0.13, 17.16], [-7.01, 1.73, 17.79], [-5.59, 3.59, 18.41], [-4.2, -0.72, 19.06], [-8.39, 1.13, 19.66], [-9.77, 2.99, 20.28], [-5.59, -1.33, 20.91], [-6.99, 0.52, 21.51], [-5.59, 2.4, 22.16], [-7.01, 4.26, 22.78], [-2.8, -0.07, 23.4], [-9.79, 1.81, 24.05], [-8.39, 3.66, 24.65], [-4.17, 5.52, 25.27], [-5.57, 1.16, 25.88], [-6.98, 3.02, 26.42], [-5.58, 4.84, 27.13], [-9.87, 0.69, 27.89], [-8.36, 2.61, 28.34], [-4.06, 4.24, 28.93], [-11.21, 0.19, 29.84], [-7.31, 2.12, 30.36], [-5.24, 3.09, 30.57], [-15.37, -0.88, 6.6], [-3.19, 0.84, 7.79], [-4.28, 2.91, 7.61], [-2.81, 4.66, 8.38], [-1.31, 0.42, 9.16], [-13.87, -3.85, 9.6], [-15.38, -2.08, 10.3], [-14.02, -0.21, 10.92], [-4.2, 1.67, 11.53], [-2.8, 3.53, 12.17], [-12.61, -0.8, 12.8], [-13.99, -5.12, 13.42], [-1.4, 2.94, 14.07], [-13.99, -1.4, 14.67], [-4.17, 0.47, 15.29], [-2.8, 2.33, 15.92], [-12.59, -2.01, 16.52], [-2.8, 6.06, 17.16], [-1.42, 1.73, 17.79], [-13.99, -2.6, 18.41], [-15.38, -0.72, 19.06], [-2.8, 1.13, 19.66], [-4.17, 2.99, 20.28], [-2.8, 4.86, 20.91], [-1.4, 0.52, 21.51], [-13.99, -3.79, 22.16], [-15.41, -1.93, 22.78], [-13.99, -0.07, 23.4], [-4.2, 1.81, 24.05], [-2.8, 3.66, 24.65], [-12.57, -0.67, 25.27], [-13.96, -5.02, 25.89], [-15.34, -3.16, 26.47], [-13.93, -1.32, 27.16], [-4.23, 0.52, 27.74], [-2.71, 2.31, 28.34], [-12.55, -1.85, 29.1], [-5.96, 0.53, 29.32], [-1.66, 1.43, 30.29], [-14.1, -3.05, 30.37], [-9.77, -0.88, 6.6], [-14.38, 0.84, 7.79], [-12.67, -3.27, 7.61], [-11.2, -1.53, 8.38], [-12.5, 0.42, 9.16], [-11.08, 2.34, 9.6], [-9.79, -2.08, 10.3], [-8.42, -0.21, 10.92], [-12.59, -4.52, 11.53], [-11.19, -2.66, 12.17], [-7.01, -0.8, 12.8], [-11.19, 1.06, 13.42], [-9.79, -3.25, 14.07], [-8.39, -1.4, 14.67], [-15.36, 0.47, 15.29], [-11.19, -3.86, 15.92], [-6.99, -2.01, 16.52], [-11.19, -0.13, 17.16], [-12.61, 1.73, 17.79], [-8.39, -2.6, 18.41], [-9.79, -0.72, 19.06], [-13.99, 1.13, 19.66], [-12.57, -3.19, 20.28], [-11.19, -1.33, 20.91], [-12.59, 0.52, 21.51], [-11.19, 2.4, 22.16], [-9.81, -1.93, 22.78], [-8.39, -0.07, 23.4], [-12.59, -4.38, 24.05], [-11.19, -2.53, 24.65], [-6.97, -0.67, 25.27], [-11.18, 1.2, 25.93], [-9.77, -3.08, 26.5], [-8.45, -1.15, 27.16], [-15.26, 0.63, 27.67], [-11.1, -3.68, 28.43], [-7.0, -1.69, 29.04], [-0.17, 0.13, 29.11], [-10.17, -4.49, 30.49], [-8.45, -3.02, 30.2], [-12.89, -5.1, 57.41], [-2.61, -0.53, 57.42], [-14.84, -0.94, 56.64], [-4.43, 3.69, 56.64], [-12.54, -1.5, 56.5], [-11.57, -3.64, 56.27], [-1.07, 0.97, 56.02], [-2.17, 3.4, 55.99], [-11.27, -4.28, 54.08], [-12.99, -0.51, 54.12], [-2.48, 4.09, 53.83], [-0.62, 0.0, 53.69], [-13.33, -4.32, 52.85], [-2.87, 0.32, 52.86], [-14.47, -2.16, 52.73], [-3.78, 2.57, 52.74], [-12.87, -5.17, 50.61], [-2.58, -0.61, 50.62], [-14.76, -1.23, 50.49], [-4.24, 3.42, 50.5], [-12.51, -1.54, 49.61], [-11.57, -3.65, 49.49], [-1.1, 1.02, 49.29], [-2.17, 3.42, 49.27], [-11.25, -4.31, 47.32], [-12.99, -0.52, 47.3], [-2.48, 4.09, 47.1], [-0.62, 0.01, 46.98], [-13.33, -4.32, 46.09], [-2.87, 0.32, 46.1], [-14.47, -2.16, 45.97], [-3.78, 2.57, 45.97], [-12.87, -5.17, 43.85], [-2.58, -0.61, 43.86], [-14.76, -1.23, 43.73], [-4.24, 3.42, 43.74], [-12.51, -1.54, 42.85], [-11.57, -3.65, 42.73], [-1.1, 1.02, 42.53], [-2.17, 3.42, 42.51], [-11.25, -4.31, 40.56], [-12.99, -0.52, 40.54], [-2.48, 4.09, 40.34], [-0.62, 0.01, 40.22], [-13.33, -4.32, 39.33], [-2.87, 0.32, 39.34], [-14.47, -2.16, 39.21], [-3.78, 2.57, 39.21], [-12.86, -5.14, 37.1], [-2.53, -0.57, 37.12], [-14.78, -1.2, 37.0], [-4.24, 3.46, 37.0], [-12.57, -1.53, 36.05], [-11.54, -3.61, 36.0], [-1.1, 1.12, 35.77], [-2.21, 3.5, 35.74], [-11.22, -4.27, 33.83], [-12.81, -0.45, 33.73], [-2.53, 4.2, 33.58], [-0.6, 0.17, 33.43], [-13.42, -3.97, 32.98], [-2.77, 0.65, 32.54], [-14.49, -1.92, 32.48], [-3.97, 2.71, 32.58], [-5.9, -2.01, 57.41], [-9.6, -3.63, 57.42], [-7.85, 2.15, 56.64], [-11.42, 0.6, 56.64], [-5.55, 1.6, 56.5], [-4.58, -0.55, 56.27], [-8.06, -2.12, 56.02], [-9.17, 0.31, 55.99], [-4.28, -1.19, 54.08], [-6.0, 2.58, 54.12], [-9.47, 0.99, 53.83], [-7.62, -3.09, 53.69], [-6.34, -1.23, 52.85], [-9.86, -2.77, 52.86], [-7.47, 0.93, 52.73], [-10.77, -0.52, 52.74], [-5.87, -2.08, 50.61], [-9.57, -3.71, 50.62], [-7.76, 1.86, 50.49], [-11.24, 0.32, 50.5], [-5.52, 1.56, 49.61], [-4.58, -0.56, 49.49], [-8.09, -2.07, 49.29], [-9.16, 0.33, 49.27], [-4.26, -1.22, 47.32], [-5.99, 2.57, 47.3], [-9.47, 0.99, 47.1], [-7.62, -3.08, 46.98], [-6.34, -1.23, 46.09], [-9.86, -2.77, 46.1], [-7.47, 0.93, 45.97], [-10.77, -0.52, 45.97], [-5.87, -2.08, 43.85], [-9.57, -3.71, 43.86], [-7.76, 1.86, 43.73], [-11.24, 0.32, 43.74], [-5.52, 1.56, 42.85], [-4.58, -0.56, 42.73], [-8.09, -2.07, 42.53], [-9.16, 0.33, 42.51], [-4.26, -1.22, 40.56], [-5.99, 2.57, 40.54], [-9.47, 0.99, 40.34], [-7.62, -3.08, 40.22], [-6.34, -1.23, 39.33], [-9.86, -2.77, 39.34], [-7.47, 0.93, 39.21], [-10.77, -0.52, 39.21], [-5.84, -2.11, 37.04], [-9.53, -3.65, 37.09], [-7.83, 1.77, 36.93], [-11.38, 0.33, 37.02], [-5.5, 1.52, 36.28], [-4.51, -0.55, 35.98], [-8.03, -2.09, 35.61], [-9.3, 0.2, 35.83], [-4.01, -1.16, 33.79], [-6.08, 2.54, 34.03], [-9.37, 0.72, 33.6], [-10.39, 2.8, 33.31], [-6.25, -1.56, 33.38], [-9.84, -2.89, 32.34], [-7.22, 0.5, 32.98], [-10.65, -0.65, 32.24]], "largest_force_eV_per_A": 0.031}, "run_times": ["structure search with the learned potential PET-MAD and D3 (248 atoms): 435 s on 16 vCPUs (AMD EPYC).", "r²SCAN+rVV10 potentials and edges of a bulk crystal in our DFT code, 2 runs (8 to 16 atoms): 7 to 14 s each on 16 vCPUs (AMD EPYC).", "HSE06 band edges of a bulk crystal in our DFT code, 2 runs (8 to 16 atoms): 12 to 14 s each on 16 vCPUs (AMD EPYC, Intel Xeon).", "r²SCAN+rVV10 relaxation of a slab in our DFT code, 2 runs (248 atoms): 820 to 1,166 s each on 60 vCPUs (AMD EPYC, Intel Xeon).", "r²SCAN+rVV10 single point of a slab in our DFT code, 2 runs (248 atoms): 339 to 493 s each on 60 vCPUs (Intel Xeon).", "r²SCAN+rVV10 relaxation of a slab in our DFT code, 3 runs (120 to 128 atoms): 128 to 504 s each on 16 vCPUs (AMD EPYC, Intel Xeon).", "r²SCAN+rVV10 single point of a slab in our DFT code, 3 runs (120 to 128 atoms): 169 to 292 s each on 16 vCPUs (AMD EPYC, Intel Xeon)."]}